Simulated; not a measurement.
{"formula": "Fr2KTaTe4", "space_group": "I-42m", "property": "effective masses", "method": {"name": "r²SCAN+rVV10 without spin–orbit coupling or phonons, as the bare bands' conductivity masses, averaged over each edge's carriers at 300 K", "program": "The DFT code and BoltzTraP2 26.3.1", "known_error": "In our tests against HSE06 with spin–orbit coupling, r²SCAN's mean masses were 8% off for the electrons of 12 semiconductors and 13% off for the holes of nine, which were mostly too light."}, "notes": ["A carrier's mass is the harmonic mean over directions.", "The distance to the next band is the least at one k-point, among the states within 0.1 eV of the edge.", "Spin–orbit coupling on its heavy atoms can change the masses markedly.", "Spin–orbit coupling splits a degenerate valence top, and can make the holes' density-of-states mass lighter.", "Coordinates of k are in the reciprocal axes of the conventional cell.", "The remaining notes are on the crystal's structure and ground state.", "Nearly all the compounds of Fr from which the hull is built are copies of like elements' compounds, so a missing competing phase is likelier than usual.", "The gap in r²SCAN+rVV10 is typically 20 to 30% too narrow, by our tests.", "With spin–orbit coupling a gap in r²SCAN+rVV10 is usually too narrow, so it needn't be nearer the real one than the gap without."], "values": {"electron_mass_mₑ": 0.88, "electron_masses_by_direction_mₑ": {"in the ab plane": 0.85, "along c": 0.96}, "electron_density_of_states_mass_mₑ": 0.92, "effective_density_of_conduction_states_at_300_K_per_cm3": 2.2e+19, "conduction_bottom_at": "zone-boundary point k = (1, 0, 0)", "distance_to_the_next_conduction_band_eV": 0.03, "hole_mass_mₑ": 1.2, "hole_masses_by_direction_mₑ": {"in the ab plane": 1.0, "along c": 1.7}, "hole_density_of_states_mass_mₑ": 2.0, "effective_density_of_valence_states_at_300_K_per_cm3": 6.8e+19, "valence_top_at": "zone-boundary point k = (1, 0, 0)", "distance_to_the_next_valence_band_eV": 0.0}, "structure": {"cell": {"a": 9.277, "c": 8.41}, "sites": [["Fr", "4c", 0, 0.5, 0], ["K", "2a", 0, 0, 0], ["Ta", "2b", 0, 0, 0.5], ["Te", "8i", 0.1626, 0.1626, 0.3186]], "relaxed_in": "r²SCAN+rVV10", "starting_structure": "a guess, made by putting other elements into another crystal's structure, with its cell estimated from like compounds, by learned potentials and a fit to DFT's volumes"}, "ground_state": {"method": "r²SCAN+rVV10", "program": "dft", "energy_above_hull_meV_per_atom": 4, "magnetic_order": "none"}, "notes_on_the_results": {"notes": ["Two bands meet at the valence top, to within 5 meV."]}, "run_times": {"this_property": ["r²SCAN+rVV10 single point with band energies, 2 runs (8 atoms, 3×3×3 k-mesh): 45 s (bands at 38 k-points) and 55 s (bands at 27 k-points) on 4 vCPUs (Intel Xeon).", "r²SCAN+rVV10 single point with band energies, 4 runs (8 atoms, 3×3×3 k-mesh): from 14 s (bands at 117 k-points) to 75 s (bands at 320 k-points) on 16 vCPUs, summing to 3.1 min.", "BoltzTraP2, band interpolation and Boltzmann transport (8 atoms, 5 bands, 280 irreducible k-points): 6 s on 4 vCPUs (AMD EPYC).", "Together these used 57 vCPU-minutes."]}}